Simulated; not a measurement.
{"reaction": "CuCp + H2 → CuH2Cp", "what": "Oxidative addition in the gas: the metal inserts into the H–H bond of H2.", "abbreviations": {"Cp": "cyclopentadienyl, C5H5"}, "about": "One reaction of two uncharged molecules in the gas. The first is a precursor for atomic layer or chemical vapour deposition, a fragment of one or the product of its earlier exchanges, and the other a co-reactant, etchant, by-product or radical that it may meet. Such reactions run where doses overlap, and are only analogues of those on a surface. The reaction was listed by rule, so the same pair may react faster in another way, and its molecules may never have been made. Each is taken as a monomer, though some, such as BH3 and many of Al's, dimerise. Formulas show which atoms are joined, and no multiple bonds.", "method": {"program": "PySCF 2.15.1, in Gaussian basis sets with density fitting. Elements beyond Kr have scalar-relativistic core potentials, and lighter ones no relativity.", "search": "The learned potential OrbMol-v2 searched each molecule's shapes, conformers and spins. It sought the path from random guesses with the bonds half made, and by drawing the free molecules together, and followed each saddle down on both sides. Isomers of one complex are taken to interconvert freely.", "structures": "The lowest few forms of each molecule and the lowest path's saddles were relaxed in ωB97X-D3(BJ), in def2-TZVP with def2-SVP on C and H. So were that path's intermediates, and the reactants' complex and the deepest one where the potential binds them by over 34 kJ/mol, in one whole spin. That functional also gave the harmonic vibrations (by finite differences), the dipoles, the Mayer bond orders and the Hirshfeld charges, whose free atoms are spherical, spin-restricted Hartree–Fock ones.", "energies": "Single points on those structures in def2-TZVPD, with no counterpoise correction. ωB97M-V is the main method, and each molecule has the spin that is lowest in it. Open shells are unrestricted, and so is a singlet saddle, pair's complex or molecule with a partly filled d shell, where ωB97X-D3(BJ) finds that lower. Those states were tested for stability only in that functional, from which the others start. The d⁰ molecules of Cr, Ru and Os were tested too, unless a doubt says otherwise, but are taken as open shells only where all four functionals prefer that by 8 kJ/mol or more, since exact exchange favours it. Other singlet molecules are restricted and untested. r²SCAN has no exact exchange, and usually puts barriers too low. Spin–orbit coupling is left out, but for the levels of free O, OH and halogen atoms, which are from separate first-order PBE0 runs in our DFT code.", "CCSD(T)": "On restricted Hartree–Fock orbitals with a frozen core, in def2-TZVPP, plus MP2's change on going to def2-QZVPP. It isn't extrapolated to a complete basis. Transition metals' outer s and p shells, and the d shells of Ga to Br and In to I, are correlated in these valence bases with no counterpoise correction, which overbinds their saddles and complexes (by up to 26 kJ/mol, or 39%, in a few tests in MP2).", "thermal_terms": "Ideal gases at 1 bar, of rigid rotors with unscaled harmonic vibrations, each in one conformer. The entropy of modes under about 100 cm⁻¹ is damped by Grimme's formula. All the methods share these terms."}, "known_errors": ["Against measurements on small molecules, ωB97M-V missed three of our five marks. Its reaction enthalpies are off by 7 kJ/mol on average (8%) in 27 cases with no transition metal, which passed, and by 20 (24%) in 14 with one, which missed. Its 16 rates of abstraction are off threefold on average, which passed. Its 12 other rates are off twentyfold, and their changes between like cases by 106%, which missed. The worst are its only two of transition metals: Ti(NMe2)4 with NH3 is ten million times too slow, for no known reason, and Fe(CO)4 with H2, which changes spin, 20,000 times too fast. Its 20 activation energies are off by 7 kJ/mol (42%), which missed. In that order CCSD(T), which lacks that Ti case, is off by 6%, 16%, elevenfold, eightfold and 21%. Four more cases have no calculated rate. Nearly all the rates are of silanes and germanes, and none is of Mo, W, Ru, Rh or Ir, nor of an exchange between centres, a silylation, an addition to an oxo or a transfer of O.", "In 47 random cases with a rate, most of them small, a separate search from other random starts gave one over ten times higher in 1 (2%), by 300,000 times, and over ten times lower in 2.", "DFT refines only the potential's lowest saddle for a stage, unless that fails. "], "caution": "Some of these results are doubtful; see the notes after them.", "molecules": {"CuCp": {"spin": "singlet", "charges_e": ["Cu +0.42"], "dipole_D": 2.8, "symmetry_number": 5}, "H2": {"spin": "singlet", "reacting_bonds": ["H–H 0.76 Å, order 1.00"], "dipole_D": 0.0, "symmetry_number": 2}, "CuH2Cp": {"spin": "triplet", "reacting_bonds": ["Cu–H 1.56 Å, order 0.75"], "charges_e": ["Cu +0.35"], "dipole_D": 3.74, "symmetry_number": 1}}, "the_parted_bond_in_the_product": "H–H 2.43 Å, order 0.00", "reaction_enthalpy_at_298_K_kJ_mol": {"ωB97M-V": 222.4, "PW6B95-D3(BJ)": 211.3, "PBE0-D3(BJ)": 190.4, "r²SCAN-D4": 130.8, "CCSD(T)": 239.1, "range": "108.3 kJ/mol, 54% of their mean size", "signs": "agree"}, "of_which_zero_point_kJ_mol": -1.5, "reaction_entropy_at_298_K_J_mol_K": -67.2, "ωB97M-V_reaction_free_energy_at_1_bar_kJ_mol": {"100 °C": 247.9, "200 °C": 255.3, "300 °C": 262.7, "400 °C": 270.1}, "paths": [{"whole_spin": "singlet", "tries": 264, "path": "None was found, which doesn't show that the reaction is slow."}, {"whole_spin": "triplet", "tries": 264, "path": "The lowest found, which DFT didn't confirm whole, so it has no rate. A lower one may exist.", "stages": [{"no_saddle_in_DFT": "The potential has one between the reactants' complex and the product. DFT converged one from it, but its descents didn't reach those minima.", "electronic_energy_of_the_potentials_saddle_over_the_free_reactants_kJ_mol": {"ωB97M-V": 283.1, "PW6B95-D3(BJ)": 269.5, "PBE0-D3(BJ)": 246.0, "r²SCAN-D4": 201.0, "range": "82.1 kJ/mol, 33% of their mean size", "signs": "agree"}}]}], "doubts": ["Some of these results are doubtful; see the notes after them."], "notes_on_the_results": {"caution": ["No singlet minimum was found for CuH2Cp. In ωB97X-D3(BJ) every such start rearranged, the best to a form at least 306 kJ/mol lower, in which a new H–H bond has formed. So the values below are for a high-lying triplet, and not for what the pair would really form."], "doubts": ["CCSD(T) is unsure for CuH2Cp, whose T1 diagnostic is 0.069.", "In ωB97X-D3(BJ) CuH2Cp has a singlet form at least 306 kJ/mol lower, in which a new H–H bond has formed, so it may not last."]}, "run_times": ["search over shapes, conformers and spins, with the learned potential OrbMol-v2, 3 runs (2 to 13 atoms): 12 to 55 s each on 4 vCPUs (AMD EPYC, Intel Xeon).", "ωB97X-D3(BJ) relaxations and vibrations, and single points in four functionals, in PySCF, 2 runs (11 to 13 atoms): 240 to 1,133 s each on 8 vCPUs (AMD EPYC, Intel Xeon).", "ωB97X-D3(BJ) relaxations and vibrations, and single points in four functionals, in PySCF (2 atoms): 8 s on 4 vCPUs (AMD EPYC).", "search for a reaction's path, with the learned potential OrbMol-v2, 4 runs (13 atoms): 216 to 579 s each on 16 vCPUs (AMD EPYC, Intel Xeon).", "ωB97X-D3(BJ) saddle search and vibrations, and single points in four functionals, in PySCF (13 atoms): 5,198 s on 8 vCPUs (AMD EPYC).", "CCSD(T) in a triple-zeta basis, and MP2 in that and a quadruple-zeta one, in PySCF (11 atoms): 1,173 s on 16 vCPUs (AMD EPYC).", "CCSD(T) in a triple-zeta basis, and MP2 in that and a quadruple-zeta one, in PySCF (2 atoms): 4 s on 4 vCPUs (AMD EPYC).", "CCSD(T) in a triple-zeta basis, and MP2 in that and a quadruple-zeta one, in PySCF (13 atoms): 7,485 s on 32 vCPUs (AMD EPYC)."]}